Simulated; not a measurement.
{"series": "Adsorption of NHx on hydroxylated β-Ga₂O₃(010), with 5.8 terminal OH and 5.8 bridging OH per nm²", "what_changes": "the number of H", "about": "These values are gathered from the members' own records, and the series may have further members that aren't given here. A pair of members is compared in the methods that have both. The methods disagree on it if two put it in opposite orders, each by more than any stated margin, and it's otherwise too close to tell if one is within that margin. Signs are counted likewise. A percentage is null where the mean size is within the margin. Agreement between methods doesn't show that they're right.", "quantities": [{"quantity": "adsorption energy, in eV", "methods_and_checks": ["Plane-wave PAW DFT, with one adsorbate in a periodic slab's cell. A learned potential proposed the poses, r²SCAN+rVV10 relaxed the best, and the other functionals took its lowest structure, which they relaxed again on metals and left as it was elsewhere, so another form may be lower in them. Each value is for the lowest structure found in which the adsorbate stays whole, counted from the clean slab and the free adsorbate, and is negative for binding. A member that reacted in every start, or in effect in its lowest structure, is missing. Reactions weren't searched for and no barrier was calculated, so a member with no remark on a lower product may be only metastable too. Members can also differ in their cell, as each one's coverage shows, and unlike surfaces in their slab's thickness and in how fully they're ended."], "members": [{"member": "N", "note": "0.7 per nm²; N bonded to the surface's O at 1.35 Å, with 2 Ga–O bonds of the slab opened, reaching below the outermost atoms; counted from a metastable form of the clean slab; the search also met a lower product of a reaction, at -1.70 eV in r²SCAN+rVV10; its class is unchecked against measurements", "r²SCAN+rVV10": -1.18, "rev-vdW-DF2": -1.56, "RPBE-D3": -1.4, "HSE06-D3": -1.21, "ωB97M-V": -1.01}, {"member": "NH2", "note": "0.7 per nm²; N bonded to the surface's Ga at 2.10 Å; counted from a metastable form of the clean slab; its class is unchecked against measurements", "r²SCAN+rVV10": -0.93, "rev-vdW-DF2": -0.81, "RPBE-D3": -0.7, "HSE06-D3": -0.78, "ωB97M-V": -0.83}, {"member": "NH3", "note": "0.7 per nm²; N bonded to the surface's Ga at 2.10 Å, hydrogen-bonded; counted from a metastable form of the clean slab; its class is unchecked against measurements", "r²SCAN+rVV10": -1.2, "rev-vdW-DF2": -1.04, "RPBE-D3": -1.03, "HSE06-D3": -1.09, "ωB97M-V": -1.14}], "agreement": {"margin": 0.05, "all methods": {"on_each_member's_sign": {"agree": 3, "disagree": 0}, "on_each_pair's_order": {"agree": 2, "disagree": 1}}, "rev-vdW-DF2 against r²SCAN+rVV10": {"on_each_member's_sign": {"agree": 3, "disagree": 0}, "on_each_pair's_order": {"agree": 2, "disagree": 0, "too_close_to_tell": 1}, "mean_difference": -0.0333, "mean_absolute_difference_as_percent_of_the_mean_size": 19.9, "mean_absolute_difference_in_changes_between_members_as_percent_of_their_mean_size": 200.0}, "RPBE-D3 against r²SCAN+rVV10": {"on_each_member's_sign": {"agree": 3, "disagree": 0}, "on_each_pair's_order": {"agree": 2, "disagree": 0, "too_close_to_tell": 1}, "mean_difference": 0.06, "mean_absolute_difference_as_percent_of_the_mean_size": 18.7, "mean_absolute_difference_in_changes_between_members_as_percent_of_their_mean_size": 166.7}, "HSE06-D3 against r²SCAN+rVV10": {"on_each_member's_sign": {"agree": 3, "disagree": 0}, "on_each_pair's_order": {"agree": 2, "disagree": 0, "too_close_to_tell": 1}, "mean_difference": 0.0767, "mean_absolute_difference_as_percent_of_the_mean_size": 8.8, "mean_absolute_difference_in_changes_between_members_as_percent_of_their_mean_size": 66.7}, "ωB97M-V against r²SCAN+rVV10": {"on_each_member's_sign": {"agree": 3, "disagree": 0}, "on_each_pair's_order": {"agree": 2, "disagree": 0, "too_close_to_tell": 1}, "mean_difference": 0.11, "mean_absolute_difference_as_percent_of_the_mean_size": 10.0, "mean_absolute_difference_in_changes_between_members_as_percent_of_their_mean_size": 40.7}}}]}